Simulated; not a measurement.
{"series": "Adsorption of compounds of Co on fluorinated α-Al₂O₃(0001), with 15.3 bridging F per nm²", "what_changes": "the ligands", "about": "These values are gathered from the members' own records, and the series may have further members that aren't given here. A pair of members is compared in the methods that have both. The methods disagree on it if two put it in opposite orders, each by more than any stated margin, and it's otherwise too close to tell if one is within that margin. Signs are counted likewise. A percentage is null where the mean size is within the margin. Agreement between methods doesn't show that they're right.", "quantities": [{"quantity": "adsorption energy, in eV", "methods_and_checks": ["Plane-wave PAW DFT, with one adsorbate in a periodic slab's cell. A learned potential proposed the poses, r²SCAN+rVV10 relaxed the best, and the other functionals took its lowest structure, which they relaxed again on metals and left as it was elsewhere, so another form may be lower in them. Each value is for the lowest structure found in which the adsorbate stays whole, counted from the clean slab and the free adsorbate, and is negative for binding. A member that reacted in every start, or in effect in its lowest structure, is missing. Reactions weren't searched for and no barrier was calculated, so a member with no remark on a lower product may be only metastable too. Members can also differ in their cell, as each one's coverage shows, and unlike surfaces in their slab's thickness and in how fully they're ended."], "members": [{"member": "Co(CO)3(NO)", "note": "0.7 per nm²; no bond to the surface; its class is unchecked against measurements", "r²SCAN+rVV10": -0.4, "rev-vdW-DF2": -0.31, "RPBE-D3": -0.37, "HSE06-D3": -0.46, "ωB97M-V": -0.41}, {"member": "CoCp(CO)2", "note": "0.7 per nm²; no bond to the surface; its class is unchecked against measurements", "r²SCAN+rVV10": -0.48, "rev-vdW-DF2": -0.39, "RPBE-D3": -0.46, "HSE06-D3": -0.56, "ωB97M-V": -0.51}, {"member": "CoCp2", "note": "0.7 per nm²; no bond to the surface; its class is unchecked against measurements", "r²SCAN+rVV10": -0.4, "rev-vdW-DF2": -0.34, "RPBE-D3": -0.42, "HSE06-D3": -0.5, "ωB97M-V": -0.45}], "agreement": {"margin": 0.05, "all methods": {"on_each_member's_sign": {"agree": 3, "disagree": 0}, "on_each_pair's_order": {"agree": 1, "disagree": 0, "too_close_to_tell": 2}}, "rev-vdW-DF2 against r²SCAN+rVV10": {"on_each_member's_sign": {"agree": 3, "disagree": 0}, "on_each_pair's_order": {"agree": 1, "disagree": 0, "too_close_to_tell": 2}, "mean_difference": 0.08, "mean_absolute_difference_as_percent_of_the_mean_size": 18.8, "mean_absolute_difference_in_changes_between_members_as_percent_of_their_mean_size": 37.5}, "RPBE-D3 against r²SCAN+rVV10": {"on_each_member's_sign": {"agree": 3, "disagree": 0}, "on_each_pair's_order": {"agree": 1, "disagree": 0, "too_close_to_tell": 2}, "mean_difference": 0.01, "mean_absolute_difference_as_percent_of_the_mean_size": 5.5, "mean_absolute_difference_in_changes_between_members_as_percent_of_their_mean_size": 62.5}, "HSE06-D3 against r²SCAN+rVV10": {"on_each_member's_sign": {"agree": 3, "disagree": 0}, "on_each_pair's_order": {"agree": 2, "disagree": 0, "too_close_to_tell": 1}, "mean_difference": -0.08, "mean_absolute_difference_as_percent_of_the_mean_size": 18.8, "mean_absolute_difference_in_changes_between_members_as_percent_of_their_mean_size": 50.0}, "ωB97M-V against r²SCAN+rVV10": {"on_each_member's_sign": {"agree": 3, "disagree": 0}, "on_each_pair's_order": {"agree": 2, "disagree": 0, "too_close_to_tell": 1}, "mean_difference": -0.03, "mean_absolute_difference_as_percent_of_the_mean_size": 7.0, "mean_absolute_difference_in_changes_between_members_as_percent_of_their_mean_size": 50.0}}}]}